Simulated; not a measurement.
{"material": "Fd-3m HfW₂(100) on P4/nmm WO₃(001)", "family": "metals on semiconductors and insulators", "design": {"substrate": "WO3", "film": "HfW2", "fit": 1}, "method": "One abrupt interface between two stoichiometric slabs in vacuum, at 0 K, with the film strained to the substrate. Indices are on the axes of each space group's standard setting. Each crystal was relaxed beforehand in r²SCAN+rVV10 in VASP. The learned potential PET-MAD ranked its faces and endings, and with D3 chose the arrangement, and but for magnetic metals and some other magnets set the film's thinning and inner displacements and each slab's far face, which DFT holds as they are. r²SCAN+rVV10 in our DFT code (PAW, 480 eV, dipole correction) relaxed up to 6 Å on each side of the interface, and the same atoms of each slab alone, for up to three pairs of endings. The values are those of the pair with the highest work of separation less the cost of its two cuts, which is the potential's less what the bare slabs gain in DFT. Band edges are those of the unstrained bulk crystals in HSE06, plus any spin–orbit shift from r²SCAN in VASP, lined up by the atoms' potentials in each slab's middle, and followed to the interface along any field there.", "check_against_measurements": {"summary": "The barriers were compared with published measurements on 249 pairs, whatever face was measured and with a pair's two barriers related by its measured gap, and were 0.45 eV off for electrons and 0.53 for holes (root mean square), with the largest misses on wide gaps. Their differences between two substrates under one metal beat predicting none, though for electrons only narrowly without the gaps of over 5 eV, but those between two metals on one substrate didn't: they were 0.44 eV off against 0.38, though 70% of those measured at 0.2 eV or more had the right sign. The works were compared with those of 62 pairs, mostly from liquid drops on ceramics or glass and then raised by 28% (the median by which the solid metals' calculated surface energies exceed their liquids' measured surface tensions), and were 0.76 J/m² too high on average, most of all on nitrides, SiC and diamond, and their differences were worse than predicting none (1.04 against 0.54 J/m²). The dipole is unchecked. Where two metals' barriers were calculated to differ by 0.65 eV or more, the measured difference was typically a third of that, so a ranking of metals is the calculation's, and may not hold in real contacts. The 25 electron barriers that were calculated at 0.6 eV or less, with 1.5 eV or more for holes, were 0.5 eV too low on average. About a fifth of the library was added after this comparison: most of its magnets, ordered alloys and semimetals, every crystal of over 24 atoms, and those with Pr, Nd or a noble gas. Eleven electron barriers with those metals, seven of them Cr's, were then 0.77 eV off, or 0.43 without Cr on BN, which was 2.2 eV too low. Three more were stopped unfinished.", "properties": {"electron barrier": {"bar": "missed, with an error in a change of substrate of 0.63 eV, against a bar of 0.40 and 1.31 for predicting no change", "least_change_taken_as_resolved": "0.65 eV"}, "hole barrier": {"bar": "missed, with an error in a change of substrate of 0.80 eV, against a bar of 0.40 and 1.71 for predicting no change", "least_change_taken_as_resolved": "0.8 eV"}}, "failed": {"a barrier's change between two metals on one substrate": "an error of 0.44 eV, against a bar of 0.40 and 0.38 for predicting no change", "work of separation": "an error in a change of 1.04 J/m², against a bar of 0.45 and 0.54 for predicting no change"}}, "known_limit": "Against measurements of liquid metals on crystals with a gap, this method's works of separation did worse than predicting no change. They are those of ideal, clean faces, and can be many times the measured ones, above all on diamond, SiC and nitrides.", "warnings": ["Nothing tests how far the two crystals would react in time, or whether this interface could be grown. Other faces, endings or oxygen contents can give very different values."], "caution": "Some of these results are doubtful; see the notes after them.", "substrate": {"formula": "WO3", "space_group": "P4/nmm", "lattice_lengths_A": [5.302, 5.302, 3.92], "face": "(001)", "cells_in_the_ending": 1, "outer_planes_before_relaxing": "O, WO₄ at 2.0 Å, W at 2.3 Å (the cut goes through a plane of O₂, and leaves it partly filled, with O)", "on_the_relaxed_bare_face": "each element's outermost atom lies at a depth of 0.0 Å for O and 1.7 Å for W", "hse06_gap_eV": 1.66, "r2scan_rvv10_gap_without_spin_orbit_coupling_eV": 0.94, "spin_orbit_coupling_included": true, "bare_ionisation_energy_eV": 8.55, "bare_electron_affinity_eV": 6.88}, "film": {"formula": "HfW2", "space_group": "Fd-3m", "lattice_lengths_A": [7.558, 7.558, 7.558], "face": "(100)", "cells_in_the_ending": 1, "outer_planes_before_relaxing": "Hf, W₂ at 0.9 Å, Hf at 1.9 Å, W₂ at 2.8 Å", "on_the_relaxed_bare_face": "each element's outermost atom lies at a depth of 0.0 Å for Hf and 0.7 Å for W", "note": "The lattice lengths are the unstrained crystal's, and the bare levels the strained film's.", "bare_work_function_eV": 3.96}, "fit": "1 cell of HfW₂(100) on 1 of WO₃(001), with [01-1] along [100], in 28.1 Å² and 69 atoms; the film is strained by −0.8% and −0.8% in the plane and +0.8% along its normal", "values": {"electron_barrier_eV": -0.95, "hole_barrier_eV": 2.61, "work_of_separation_J_per_m2": 3.28, "shortest_distance_across_A": 2.09, "interface_dipole_eV": -1.98}, "standard_errors": {"electron_barrier_eV": 0.95, "hole_barrier_eV": 0.95, "interface_dipole_eV": 0.95}, "definitions": {"electron_barrier_eV": "The substrate's conduction edge less the Fermi level.", "hole_barrier_eV": "The Fermi level less the substrate's valence edge.", "work_of_separation_J_per_m2": "The energy to part the interface into two relaxed slabs, with the film still strained.", "shortest_distance_across_A": "The shortest distance between an atom of the substrate and one of the film.", "interface_dipole_eV": "How far joining raises the film's levels against the substrate's, from where a common vacuum level puts them.", "standard_errors": "Rough allowances for tied endings, a field in a slab, charge in r²SCAN's bands or a semimetal's gap on the k-mesh. They aren't statistical, and leave out the method's own error."}, "search": ["the learned potential PET-MAD, with D3's dispersion, relaxed 32 placings of 2 pairs of endings, and has a work of separation of 3.22 J/m² for this one", "WO₃ ends, before relaxing and in one cell of its face, in O, WO₄ at 2.0 Å, W at 2.3 Å (the cut goes through a plane of O₂, and leaves it partly filled, with O)", "HfW₂ ends, before relaxing and in one cell of its face, in Hf, W₂ at 0.9 Å, Hf at 1.9 Å, W₂ at 2.8 Å"], "other_endings": ["in the same DFT with HfW₂ ending in W₂, Hf at 0.9 Å, W₂ at 1.9 Å, Hf at 2.8 Å, which ranks 0.43 J/m² behind: electron barrier −1.06 eV, hole barrier 2.72 eV, dipole −1.62 eV and work of separation 2.85 J/m², with a bare work function of 4.21 eV for HfW₂ and Hf–O nearest across (its joined cell's furthest atom, of O, moved 0.49 Å; less sure, for charge in r²SCAN's own bands and a negative barrier)"], "bonding": "shortest distance across 2.09 Å (Hf–O, the film's atom first); contacts within 1.17 times their covalent radii and 0.7 Å of both atoms' shortest: Hf–O 14.2 per nm² at 2.09–2.37 Å, W–O 10.7 per nm² at 2.12–2.57 Å", "structure": {"cell_A": [[5.302, 0.0, 0.0], [0.0, 5.302, 0.0], [0.0, 0.0, 50.4]], "symbols": "O W O O O O W O O W O O O O W O O W O O O O W O O W O O O O W O O W O O O O W O O W O O O O W O W W Hf W W Hf W W Hf W W Hf W W Hf W W Hf W W Hf", "substrate_atoms": 48, "positions_from_the_learned_potential_A": [[5.3, 2.65, 7.31], [0.01, 2.65, 8.99], [3.95, 1.3, 9.27], [1.35, 1.3, 9.27], [1.35, 4.01, 9.26], [3.94, 4.0, 9.26], [2.66, 0.0, 9.68], [5.3, 2.66, 11.31], [2.65, 5.3, 11.4], [0.0, 2.65, 13.07], [3.98, 1.33, 13.33], [1.33, 1.33, 13.33], [1.33, 3.98, 13.33], [3.98, 3.98, 13.33], [2.65, 0.0, 13.58], [0.0, 2.65, 15.24], [2.65, 0.0, 15.34], [0.0, 2.65, 16.99], [3.98, 1.33, 17.25], [1.33, 1.33, 17.25], [1.33, 3.98, 17.25], [3.98, 3.98, 17.25], [2.65, 0.0, 17.5], [0.0, 2.65, 19.16], [2.65, 0.0, 19.26], [0.0, 2.65, 20.91], [3.98, 1.33, 21.17], [1.33, 1.33, 21.17], [1.33, 3.98, 21.17], [3.98, 3.98, 21.17], [2.65, 0.0, 21.42], [0.0, 2.65, 23.08], [2.65, 0.0, 23.18], [0.0, 2.65, 24.83], [3.98, 1.33, 25.09], [1.33, 1.33, 25.09], [1.33, 3.98, 25.09], [3.98, 3.98, 25.09], [2.67, 5.3, 25.11], [5.07, 2.72, 27.12], [2.8, 5.23, 27.11], [5.2, 2.46, 28.85], [3.67, 1.46, 29.51], [1.03, 0.98, 28.83], [1.41, 3.7, 29.16], [4.14, 4.16, 29.43], [2.57, 5.18, 28.87], [2.17, 0.13, 31.03], [3.82, 4.46, 43.09], [1.36, 4.46, 43.09], [2.59, 1.81, 42.24], [5.24, 0.49, 41.35], [5.24, 3.13, 41.34], [2.59, 4.46, 40.4], [1.26, 1.81, 39.43], [3.91, 1.81, 39.43], [5.24, 4.46, 38.5], [2.59, 3.13, 37.52], [2.59, 0.48, 37.52], [5.24, 1.81, 36.57], [3.92, 4.45, 35.62], [1.27, 4.47, 35.63], [2.58, 1.8, 34.66], [5.21, 0.5, 33.72], [5.23, 3.15, 33.71], [2.65, 4.41, 32.85], [1.21, 1.88, 31.86], [3.92, 1.75, 31.64], [0.21, 4.47, 30.97]], "relaxed_positions_A": [[5.3, 2.65, 7.31], [0.01, 2.65, 8.99], [3.95, 1.3, 9.27], [1.35, 1.3, 9.27], [1.35, 4.01, 9.26], [3.94, 4.0, 9.26], [2.66, 0.0, 9.68], [5.3, 2.66, 11.31], [2.65, 5.3, 11.4], [0.0, 2.65, 13.07], [3.98, 1.33, 13.33], [1.33, 1.33, 13.33], [1.33, 3.98, 13.33], [3.98, 3.98, 13.33], [2.65, 0.0, 13.58], [0.0, 2.65, 15.24], [2.65, 0.0, 15.34], [0.0, 2.65, 16.99], [3.98, 1.33, 17.25], [1.33, 1.33, 17.25], [1.33, 3.98, 17.25], [3.98, 3.98, 17.25], [2.65, 0.0, 17.5], [0.0, 2.65, 19.16], [2.65, 0.0, 19.26], [0.0, 2.65, 20.91], [3.98, 1.33, 21.17], [1.33, 1.33, 21.17], [1.33, 3.98, 21.17], [3.98, 3.98, 21.17], [2.65, 0.0, 21.42], [0.0, 2.65, 23.08], [2.65, 0.0, 23.18], [0.0, 2.65, 24.83], [3.98, 1.33, 25.09], [1.33, 1.33, 25.09], [1.33, 3.98, 25.09], [3.98, 3.98, 25.09], [2.66, 5.3, 25.14], [5.13, 2.68, 27.06], [2.77, 5.24, 27.1], [5.19, 2.39, 28.79], [3.64, 1.46, 29.45], [0.96, 0.87, 28.8], [1.45, 3.57, 29.09], [4.17, 4.13, 29.32], [2.54, 5.1, 28.87], [2.12, 0.09, 30.94], [3.8, 4.42, 43.03], [1.35, 4.42, 43.03], [2.57, 1.77, 42.17], [5.22, 0.44, 41.29], [5.22, 3.09, 41.28], [2.57, 4.42, 40.34], [1.25, 1.77, 39.37], [3.89, 1.77, 39.37], [5.22, 4.42, 38.44], [2.57, 3.09, 37.46], [2.57, 0.44, 37.46], [5.22, 1.77, 36.51], [3.91, 4.41, 35.56], [1.24, 4.42, 35.57], [2.56, 1.75, 34.6], [5.21, 0.46, 33.66], [5.23, 3.11, 33.64], [2.64, 4.4, 32.8], [1.26, 1.83, 31.8], [3.94, 1.78, 31.62], [0.2, 4.47, 30.9]], "largest_force_eV_per_A": 0.05}, "notes_on_the_results": {"warnings": ["Alone, the slab of WO₃ carries a field, by which its bare levels were moved 0.13 eV.", "WO₃'s bare levels, and so the dipole, are those of its partly filled plane, and may be far from a real surface's. So may the line-up, where the crystals hardly bond.", "The Fermi level has reached r²SCAN's own conduction band, whose carriers hold it back, so the barriers are less sure. The edges are read just behind the relaxed atoms.", "A negative barrier's size isn't reliable, since the edges were corrected after the charge had settled, and the k-mesh misses the band's extremum. It means that there is little or no barrier, and that the other is about the gap."]}, "run_times": ["structure search with the learned potential PET-MAD and D3 (69 atoms): 219 s on 16 vCPUs (AMD EPYC).", "r²SCAN+rVV10 potentials and edges of a bulk crystal in our DFT code (8 atoms): 8 s on 16 vCPUs (Intel Xeon).", "HSE06 band edges of a bulk crystal in our DFT code (8 atoms): 5 s on 16 vCPUs (AMD EPYC).", "r²SCAN+rVV10 relaxation of a slab in our DFT code, 5 runs (21 to 69 atoms): 29 to 396 s each on 16 vCPUs (AMD EPYC, Intel Xeon).", "r²SCAN+rVV10 single point of a slab in our DFT code, 5 runs (21 to 69 atoms): 19 to 110 s each on 16 vCPUs (AMD EPYC)."]}